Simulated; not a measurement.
{"series": "Adsorption of Si(nPr)Cl3 on Si(100)", "what_changes": "how the surface is ended", "about": "These values are gathered from the members' own records, and the series may have further members that aren't given here. A pair of members is compared in the methods that have both. The methods disagree on it if two put it in opposite orders, each by more than any stated margin, and it's otherwise too close to tell if one is within that margin. Signs are counted likewise. A percentage is null where the mean size is within the margin. Agreement between methods doesn't show that they're right.", "quantities": [{"quantity": "adsorption energy, in eV", "methods_and_checks": ["Plane-wave PAW DFT, with one adsorbate in a periodic slab's cell. A learned potential proposed the poses, r²SCAN+rVV10 relaxed the best, and the other functionals took its lowest structure, which they relaxed again on metals and left as it was elsewhere, so another form may be lower in them. Each value is for the lowest structure found in which the adsorbate stays whole, counted from the clean slab and the free adsorbate, and is negative for binding. A member that reacted in every start, or in effect in its lowest structure, is missing. Reactions weren't searched for and no barrier was calculated, so a member with no remark on a lower product may be only metastable too. Members can also differ in their cell, as each one's coverage shows, and unlike surfaces in their slab's thickness and in how fully they're ended."], "members": [{"member": "Si(100)-(2×1), with one Cl on each dimer atom", "note": "0.8 per nm²; no bond to the surface; its class is unchecked against measurements", "r²SCAN+rVV10": -0.41, "rev-vdW-DF2": -0.37, "RPBE-D3": -0.38, "HSE06-D3": -0.47, "ωB97M-V": -0.46}, {"member": "Si(100)-(2×1), with one H on each dimer atom", "note": "0.8 per nm²; no bond to the surface; its class is unchecked against measurements", "r²SCAN+rVV10": -0.4, "rev-vdW-DF2": -0.41, "RPBE-D3": -0.41, "HSE06-D3": -0.55, "ωB97M-V": -0.51}, {"member": "Si(100)-(2×1), with one OH and one H on each dimer, and every OH on the same side of the row", "note": "0.8 per nm²; hydrogen-bonded; counted from a metastable form of the clean slab; its class is unchecked against measurements", "r²SCAN+rVV10": -0.51, "rev-vdW-DF2": -0.47, "RPBE-D3": -0.49, "HSE06-D3": -0.58, "ωB97M-V": -0.56}], "agreement": {"margin": 0.05, "all methods": {"on_each_member's_sign": {"agree": 3, "disagree": 0}, "on_each_pair's_order": {"agree": 1, "disagree": 0, "too_close_to_tell": 2}}, "rev-vdW-DF2 against r²SCAN+rVV10": {"on_each_member's_sign": {"agree": 3, "disagree": 0}, "on_each_pair's_order": {"agree": 2, "disagree": 0, "too_close_to_tell": 1}, "mean_difference": 0.0233, "mean_absolute_difference_as_percent_of_the_mean_size": 6.8, "mean_absolute_difference_in_changes_between_members_as_percent_of_their_mean_size": 45.5}, "RPBE-D3 against r²SCAN+rVV10": {"on_each_member's_sign": {"agree": 3, "disagree": 0}, "on_each_pair's_order": {"agree": 2, "disagree": 0, "too_close_to_tell": 1}, "mean_difference": 0.0133, "mean_absolute_difference_as_percent_of_the_mean_size": 4.5, "mean_absolute_difference_in_changes_between_members_as_percent_of_their_mean_size": 36.4}, "HSE06-D3 against r²SCAN+rVV10": {"on_each_member's_sign": {"agree": 3, "disagree": 0}, "on_each_pair's_order": {"agree": 1, "disagree": 0, "too_close_to_tell": 2}, "mean_difference": -0.0933, "mean_absolute_difference_as_percent_of_the_mean_size": 21.2, "mean_absolute_difference_in_changes_between_members_as_percent_of_their_mean_size": 81.8}, "ωB97M-V against r²SCAN+rVV10": {"on_each_member's_sign": {"agree": 3, "disagree": 0}, "on_each_pair's_order": {"agree": 1, "disagree": 0, "too_close_to_tell": 2}, "mean_difference": -0.07, "mean_absolute_difference_as_percent_of_the_mean_size": 15.9, "mean_absolute_difference_in_changes_between_members_as_percent_of_their_mean_size": 54.5}}}]}